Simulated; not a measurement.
{"film": "amorphous Ga–Zn oxide (Ga:Zn = 1:1)", "defect": "one H in an oxygen vacancy", "series": "Single H atoms in oxygen vacancies in amorphous Ga–Zn oxide (Ga:Zn = 1:1), from site to site", "method": "Plane-wave PAW DFT in our DFT code, at the one k-point (¼, ¼, ¼) and at the film's own fixed lattice. r²SCAN found the structures, with the middle of a smooth cutoff at 330 eV in the searches and then at 540 eV. HSE06, DD-PBE0 and HISS are single points at those structures, at 510 eV. DD-PBE0 has 1/ε∞ = 0.306 of exact exchange, by the film's calculated ε∞, and HISS is a double range-separated hybrid. An even number of electrons was relaxed without spin, and then tested for a lower magnetic state in r²SCAN, but in the hybrids only at saddles with a narrow gap. \"HSE06, relaxed\" is no single point, but has each structure converged again in HSE06. At each charge DFT relaxed starting structures about the site, and for a full shell that stayed there a learned potential proposed more. The lowest form at the site was taken, which needn't be the lowest in the cell. Where hops were searched, it then settled, step by step, into any lower minimum that it reaches with its electrons kept, either over less than 0.2 eV or, if that minimum is no hop away, by a way no higher than its lowest hop. Values are for the settled form unless they say otherwise. Only forms with the H on metal were searched, and a hydroxyl beside trapped electrons may lie lower. Further electrons count as the defect's if a metal within 4.2 Å of the H has a good share of them, so their trap may be a new bond beside it. Some starts at −1 moved metals or an O by 1 to 3 Å to make room for one, and how fast such a form arises is unknown. The learned potential followed up only the first round of those starts, and only where that gave a new or lower form. A hop moves an O or H by over 1.5 Å to another site, or changes what an H is bonded to. It keeps any trapped electrons at every minimum and saddle on its way, and in r²SCAN has a barrier back of at least 0.15 eV. Its barrier is r²SCAN's highest saddle over the start, with no zero-point energy or correction for images. Where it has several, those within 0.1 eV of that one were tested too, and some lower ones, as where its prefactor is large. Its rate adds the waiting time over any of them that lengthens the wait by a quarter or more in some method. An untested one may still be the slowest. A rate is along that one way, and counts no time in any minimum but the start. A hop's end may fall further. A single hop may be undone, so these aren't the activation energies of diffusion. Climbing-image nudged elastic bands (NEBs) ran towards the likeliest neighbouring minima. A saddle was sought at each hump, and any that converged was relaxed down both sides, until saddles, or NEBs with no hump, joined the two ends, or a few rounds had run. The lowest hops found are given, with each sort of end in turn. Rates are from harmonic transition-state theory with quantum modes and no thermal expansion, times Skodje and Truhlar's tunnelling factor for a parabolic barrier. A prefactor is one saddle's rate divided by exp(−barrier/kT), so it includes the zero-point energy, which the barrier leaves out. Every method's rate has r²SCAN's prefactor, in which any other mode within 15 cm⁻¹ of zero counts as 15. The modes are the whole cell's, at the lower cutoff. Structures and charges are r²SCAN's. In, Ga and Zn count as bonded to O within 2.65, 2.35 and 2.5 Å, and to H within 2.45, 2.2 and 2.25. A bond to O is broken or made if it passes that by 0.15 Å on both sides. Coordinates are in Å from the O, the vacant site, the H or the middle of two H.", "film's_making": "The film is modelled by 8 cubic, periodic and stoichiometric cells of 162 atoms, with no surface and no hydrogen of their own. A learned potential cooled each from a melt, at 10 K/ps from 1,900 to 700 K, at no pressure. r²SCAN relaxed the cells to zero pressure, though a cube keeps a shear stress of about 1 GPa, and aged them: it put a vacancy (neutral, and +2) or a proton at each O, or a hydride beside each metal atom, relaxed, undid that and relaxed again, and kept any form that was over 0.04 eV lower with no O–O or metal–metal bond. A wider search can still find lower ones. A sputtered or ALD film isn't made so, and its structure may differ.", "known_errors": "At 34 sites r²SCAN's search was repeated with twice the effort and another seed. Of their 50 lowest barriers, 37 stayed within 0.05 eV. The rest moved by a median of 24%, and three several-fold, mostly as the defect began in another form. At the full cutoff and with opposite finite differences, 12 hops' r²SCAN prefactors moved by 0.08 of a decade (root mean square; 20%), but the harmonic approximation itself wasn't tested. Converged again in cells eight times as large, in r²SCAN at the lower cutoff, 61 barriers moved by 0.10 eV (root mean square; 12% of their mean), and most where the defect rearranges the film widely. Nine more had saddles whose filled level lay over r²SCAN's conduction edge or within 0.3 eV of it, and at least four of those ionised. Even with their electrons kept at the defect, the nine fell by 25% on average (17% in HSE06 at those structures), and two by over 75%. At the same structures, 31 r²SCAN barriers differed in VASP by 0.05 eV (root mean square; 6%). Against the RPA at the same structures, 36 barriers of defects with H were on average 12% lower in r²SCAN, and 7 to 8% in HSE06 and DD-PBE0, while HISS's scattered by 12%. For 24 of bare vacancies, the root mean square difference was 5% in HSE06 and DD-PBE0, 10% in r²SCAN and 14% in HISS.", "lab_check": "We found no measured barrier or rate that is known to be this defect's, so these values are unchecked. Models of films' anneals and transistors' drift that were built on like calculations have missed their tests against measurements.", "cell": {"atoms": "Ga36 Zn36 O90", "side_Å": 12.71, "film's_density_g/cm³": 5.17}, "site": "cell 3, site 89 (GaZn3), an O that was chosen at random, apart from its cell's others", "charges": [{"charge": "+1", "start": {"vacant_O_site_in_the_perfect_film": {"its_metals_(and_how_many_O_each_has)": "Ga at 1.83 Å (4 O), Zn at 1.97 Å (4 O), Zn at 2.07 Å (4 O), Zn at 2.31 Å (4 O)", "Bader_charge_e": -1.32, "electron's_potential_energy_over_the_mean_at_O_eV": 0.11}, "hydrogen_is": "H on metal", "hydrogen": [{"nearest_O_Å": 2.798, "its_metals": "Ga at 1.59 Å (3 O), Zn at 2.17 Å (3 O)", "Bader_charge_e": -0.44}]}, "search": "36 relaxations at neighbouring places, 27 NEBs and 31 saddles", "hops": [{"hop": "from H on metal to a hydroxyl", "saddles_on_the_way": 1, "H_moves_Å": [3.53], "film's_change": {"furthest_move": "Zn by 1.07 Å", "move_over_0.5_Å": "2 Zn and 2 O", "bonds_broken": "3 Zn–O", "bonds_made": "1 Ga–O"}, "saddle": {"its_unstable_mode_moves_most": "H", "hydrogen": [{"nearest_O_Å": 1.375, "next_O_Å": 2.53, "between_those_O_Å": 2.88, "nearest_O's_metals": "Ga at 1.87 Å (4 O), Zn at 2.05 Å (4 O), Zn at 2.19 Å (5 O)", "its_metals": "Ga at 1.81 Å (3 O), Zn at 2.18 Å (3 O)", "Bader_charge_e": 0.03}], "atoms_within_3.5_Å_of_the_moving_H_xyz": "H 0.00 0.00 0.00; O 0.91 0.58 0.85; Ga -1.42 -1.12 0.08; Zn -1.15 1.78 -0.52; Ga -0.40 0.69 2.17; Zn 2.27 -0.93 0.58; O -1.22 -0.99 1.98; Zn 1.91 1.79 -0.67; O -1.75 1.64 1.31; O 2.79 0.10 -1.01; O 0.35 2.75 -1.28; O 1.55 -2.65 0.28; O -1.16 -2.98 -0.43; Ga 0.59 -3.07 -1.19; O 0.77 -2.00 -2.71; O -2.73 1.58 -1.50", "imaginary_wavenumber_cm⁻¹": 1243}, "end": {"hydrogen_is": "a hydroxyl", "hydrogen": [{"nearest_O_Å": 0.965, "next_O_Å": 2.35, "between_those_O_Å": 3.13, "nearest_O's_metals": "Ga at 1.88 Å (5 O), Zn at 2.00 Å (4 O)", "Bader_charge_e": 0.57}], "trapped_electrons": {"of_the_highest_filled_level": "Ga with 3 O has 19% (and gains 0.72 e), Zn with 3 O has 13% (and gains 0.31 e), Zn with 3 O has 9% (and gains 0.16 e)", "closest_of_those_metals": "Ga–Zn at 2.69 Å, against 3.20 in the perfect film"}}, "end_over_the_start_eV": {"r²SCAN": 0.08, "HSE06": 0.04, "DD-PBE0": 0.11, "HISS": 0.24, "HSE06, relaxed": 0.04}, "barrier_eV": {"r²SCAN": 1.2, "HSE06": 1.24, "DD-PBE0": 1.31, "HISS": 1.49, "HSE06, relaxed": 1.24}, "barrier's_range_across_methods": {"eV": 0.29, "percent_of_their_mean": 22}, "zero-point_change_eV": -0.08, "rates": {"100 °C": {"prefactor_THz": 230.0, "log10_of_the_rate_per_second": {"r²SCAN": -1.9, "HSE06": -2.3, "DD-PBE0": -3.3, "HISS": -5.8, "HSE06, relaxed": -2.4}, "range_in_decades": 3.9, "H's_rate_over_D's": 3.7}, "250 °C": {"prefactor_THz": 74.0, "log10_of_the_rate_per_second": {"r²SCAN": 2.3, "HSE06": 2.0, "DD-PBE0": 1.3, "HISS": -0.5, "HSE06, relaxed": 1.9}, "range_in_decades": 2.8, "H's_rate_over_D's": 2.2}, "400 °C": {"prefactor_THz": 48.0, "log10_of_the_rate_per_second": {"r²SCAN": 4.7, "HSE06": 4.4, "DD-PBE0": 3.9, "HISS": 2.5, "HSE06, relaxed": 4.4}, "range_in_decades": 2.2, "H's_rate_over_D's": 1.8}}}, {"hop": "H moves among the metals", "saddles_on_the_way": 3, "H_moves_Å": [2.78], "film's_change": {"furthest_move": "O by 1.87 Å", "move_over_0.5_Å": "1 O and 1 Zn", "bonds_broken": "3 Zn–O", "bonds_made": "1 Ga–O and 2 Zn–O"}, "saddle": {"its_unstable_mode_moves_most": "H", "hydrogen": [{"nearest_O_Å": 2.479, "its_metals": "Zn at 1.62 Å (3 O), Zn at 1.91 Å (3 O)", "Bader_charge_e": -0.44}], "atoms_within_3.5_Å_of_the_moving_H_xyz": "H 0.00 0.00 0.00; Zn -0.69 -0.79 -1.23; Zn 1.43 1.23 0.31; Zn -1.26 1.33 1.47; O -0.02 2.43 0.47; O -0.15 -0.62 2.49; O 2.43 -0.31 0.80; O -1.14 0.67 -2.37; O 0.50 -2.48 -1.05; Zn -0.57 2.35 -1.52; Zn 2.36 -1.53 -0.71; O -2.80 1.14 0.33; O -2.43 -1.70 -1.11; Zn 1.78 -1.33 2.31; Ga -1.77 -1.66 2.22; Ga -3.45 -0.48 -0.14", "imaginary_wavenumber_cm⁻¹": 46}, "end": {"hydrogen_is": "H on metal", "hydrogen": [{"nearest_O_Å": 2.579, "its_metals": "Zn at 1.71 Å (4 O), Zn at 1.73 Å (3 O), Zn at 2.24 Å (4 O)", "Bader_charge_e": -0.47}]}, "end_over_the_start_eV": {"r²SCAN": 0.92, "HSE06": 0.91, "DD-PBE0": 0.9, "HISS": 0.98, "HSE06, relaxed": 0.92}, "barrier_eV": {"r²SCAN": 1.26, "HSE06": 1.33, "DD-PBE0": 1.39, "HISS": 1.57, "HSE06, relaxed": 1.33}, "barrier's_range_across_methods": {"eV": 0.31, "percent_of_their_mean": 23}, "zero-point_change_eV": -0.06, "rates": {"100 °C": {"prefactor_THz": 13.0, "log10_of_the_rate_per_second": {"r²SCAN": -3.9, "HSE06": -4.8, "DD-PBE0": -5.7, "HISS": -8.1, "HSE06, relaxed": -4.9}, "range_in_decades": 4.2, "H's_rate_over_D's": 1.2}, "250 °C": {"prefactor_THz": 8.9, "log10_of_the_rate_per_second": {"r²SCAN": 0.8, "HSE06": 0.2, "DD-PBE0": -0.5, "HISS": -2.2, "HSE06, relaxed": 0.1}, "range_in_decades": 3.0, "H's_rate_over_D's": 1.1}, "400 °C": {"prefactor_THz": 7.6, "log10_of_the_rate_per_second": {"r²SCAN": 3.5, "HSE06": 2.9, "DD-PBE0": 2.4, "HISS": 1.1, "HSE06, relaxed": 2.9}, "range_in_decades": 2.3, "H's_rate_over_D's": 1.1}}}, {"hop": "from H on metal to a hydroxyl", "saddles_on_the_way": 1, "H_moves_Å": [2.8], "film's_change": {"furthest_move": "Ga by 0.85 Å", "move_over_0.5_Å": "1 Ga and 1 Zn", "bonds_broken": "1 Ga–O", "bonds_made": "1 Ga–O"}, "saddle": {"its_unstable_mode_moves_most": "H", "hydrogen": [{"nearest_O_Å": 1.408, "next_O_Å": 2.88, "between_those_O_Å": 3.61, "nearest_O's_metals": "Ga at 1.81 Å (4 O), Ga at 1.84 Å (4 O)", "its_metals": "Ga at 1.67 Å (3 O)", "Bader_charge_e": 0.08}], "atoms_within_3.5_Å_of_the_moving_H_xyz": "H 0.00 0.00 0.00; O -1.36 0.15 -0.33; Ga 1.55 0.05 0.63; Ga -0.99 1.06 -1.89; Ga -2.55 -1.06 0.29; O 0.91 -2.61 -0.78; O 0.04 -0.12 -2.92; O 1.49 0.28 2.51; O -0.37 2.70 -1.44; O -1.58 -2.32 1.31; Ga 0.16 -2.99 0.78; O 0.33 2.77 1.49; Zn 1.10 2.95 -0.29; O 2.70 1.71 0.68; O 3.08 -1.15 0.40; Ga 2.57 -2.05 -1.19", "imaginary_wavenumber_cm⁻¹": 730}, "end": {"hydrogen_is": "a hydroxyl", "hydrogen": [{"nearest_O_Å": 0.971, "next_O_Å": 2.62, "between_those_O_Å": 3.52, "nearest_O's_metals": "Ga at 1.90 Å (4 O), Ga at 1.97 Å (4 O)", "Bader_charge_e": 0.6}], "trapped_electrons": {"of_the_highest_filled_level": "Ga with 3 O has 28% (and gains 0.90 e), Zn with 3 O has 14% (and gains 0.26 e)", "closest_of_those_metals": "Ga–Zn at 2.59 Å, against 3.09 in the perfect film"}}, "end_over_the_start_eV": {"r²SCAN": 0.93, "HSE06": 0.9, "DD-PBE0": 0.96, "HISS": 1.15, "HSE06, relaxed": 0.9}, "barrier_eV": {"r²SCAN": 1.8, "HSE06": 1.84, "DD-PBE0": 1.9, "HISS": 2.13, "HSE06, relaxed": 1.84}, "barrier's_range_across_methods": {"eV": 0.33, "percent_of_their_mean": 17}, "zero-point_change_eV": -0.09, "rates": {"100 °C": {"prefactor_THz": 320.0, "log10_of_the_rate_per_second": {"r²SCAN": -9.8, "HSE06": -10.3, "DD-PBE0": -11.2, "HISS": -14.3, "HSE06, relaxed": -10.3}, "range_in_decades": 4.5, "H's_rate_over_D's": 2.2}, "250 °C": {"prefactor_THz": 160.0, "log10_of_the_rate_per_second": {"r²SCAN": -3.2, "HSE06": -3.5, "DD-PBE0": -4.2, "HISS": -6.4, "HSE06, relaxed": -3.5}, "range_in_decades": 3.2, "H's_rate_over_D's": 1.7}, "400 °C": {"prefactor_THz": 110.0, "log10_of_the_rate_per_second": {"r²SCAN": 0.6, "HSE06": 0.3, "DD-PBE0": -0.2, "HISS": -1.9, "HSE06, relaxed": 0.3}, "range_in_decades": 2.5, "H's_rate_over_D's": 1.5}}}]}], "note_on_the_runs": "A run of rough relaxations has up to four, with the time of all and the steps of the longest.", "run_times": ["rough r²SCAN relaxations of a search, in our DFT code, 9 runs (162 atoms): 386 to 3,120 s each on 4 vCPUs (AMD EPYC, Intel Xeon).", "rough r²SCAN bands, with their saddles and descents, in our DFT code, 20 runs (162 atoms): 521 to 7,310 s each on 4 vCPUs (AMD EPYC, Intel Xeon).", "rough r²SCAN bands, with their saddles and descents, in our DFT code, 7 runs (162 atoms): 381 to 2,813 s each on 8 vCPUs (Intel Xeon).", "r²SCAN saddle search and single point, in our DFT code, 3 runs (162 atoms): 14 to 15 s each on one H100.", "single points in HSE06, DD-PBE0, HISS, with the search for lower states, in our DFT code, 6 runs (162 atoms): 36 to 39 s each on one H100.", "HSE06 saddle search and single point, in our DFT code, 3 runs (162 atoms): 23 to 31 s each on one H100.", "r²SCAN relaxation and single point, in our DFT code, 3 runs (162 atoms): 16 to 19 s each on one H100.", "HSE06 relaxation and single point, in our DFT code, 3 runs (162 atoms): 20 to 33 s each on one H100.", "the whole cell's rough r²SCAN force constants, by finite differences, in our DFT code, 4 runs (162 atoms): 151 to 160 s each on one H100."]}